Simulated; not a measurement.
{"formula": "FrRuF6", "space_group": "R-3m", "property": "orbital make-up of the electronic states", "method": {"name": "r²SCAN, with Löwdin's projections of the states", "program": "our DFT code", "known_error": "In our tests on 61 crystals, our DFT code and VASP agreed within 0.05 eV on a centre and 1 point on a share nine times in ten, but another choice of orbitals often changes a share by 10 to 60% of itself, and typically moves a centre by 0.1 eV, or by 0.3 for an early metal's d and 0.7 for a metal's p."}, "notes": ["Our DFT code projects the states on free atoms' orbitals, made orthogonal by Löwdin's method, and our own script averages over energy, so counts and shares are approximate.", "A shell's centre is the mean energy of the middle 80% of its filled states, over all its element's atoms, and its marks are the means around their 10% and 90% points. Its count includes its share of the bonds, so a formally empty shell has one too.", "What a shell has below the lowest energy that is counted, as in the 2s bands of N, O and F, is left out, so its count can be short.", "Energies are from the valence-band top, and states are counted down to −12 eV. A shell may have gaps between its marks, so its centre is a mean and needn't be a level. Weight in a distant band can pull a mark far out, and the centre too.", "The shares of the highest filled and the lowest empty state are means over any states that are degenerate with them. Those within 0.3 eV can differ, since a flatter band nearby can outweigh that state.", "The rest of the states lies in shells that aren't named, such as most elements' outer s, or in no orbital, as between the atoms. Most metals' empty p shells aren't projected on, so their neighbours' counts and shares take in part of that weight.", "The values leave out spin–orbit coupling.", "The remaining notes are on the crystal's structure and ground state.", "Nearly all the compounds of Fr from which the hull is built are copies of like elements' compounds, so a missing competing phase is likelier than usual.", "With spin–orbit coupling a gap in r²SCAN is usually too narrow, so it needn't be nearer the real one than the gap without.", "The magnetic orders were compared without spin–orbit coupling, which is strong on Ru, and can change which is lowest.", "r²SCAN can choose the wrong magnetic order, or give one to a crystal that really has none."], "caution": "The crystal's structure or ground state is in some doubt; see the notes after the results.", "values": {"filled_shells": {"Ru 4d": {"electrons_per_atom": 5.2, "centre_eV": -4.08, "lower_mark_eV": -5.9, "upper_mark_eV": 0.0}, "F 2p": {"electrons_per_atom": 5.5, "centre_eV": -2.77, "lower_mark_eV": -5.2, "upper_mark_eV": -1.3}}, "shares_within_0.3_eV_of_the_valence_band_top_percent": {"F 2p": 53, "Ru 4d": 44, "the rest": 3}, "shares_within_0.3_eV_of_the_conduction_band_bottom_percent": {"Ru 4d": 66, "F 2p": 31, "the rest": 2}, "shares_of_the_highest_filled_state_percent": {"F 2p": 53, "Ru 4d": 44, "the rest": 3}, "shares_of_the_lowest_empty_state_percent": {"Ru 4d": 67, "F 2p": 30, "the rest": 3}}, "structure": {"cell": {"a": 8.12, "c": 8.151}, "sites": [["Fr", "3a", 0, 0, 0], ["Ru", "3b", 0, 0, 0.5], ["F", "18h", 0.1077, 0.8923, 0.6343]], "relaxed_in": "r²SCAN", "starting_structure": "a guess, made by putting other elements into another crystal's structure, with its cell estimated from like compounds, by learned potentials and a fit to DFT's volumes"}, "ground_state": {"method": "r²SCAN", "program": "our DFT code", "energy_above_hull_meV_per_atom": 0, "magnetic_order": "antiferromagnetic"}, "notes_on_the_results": {"notes": ["The remaining notes are on the crystal's structure and ground state.", "Without a U, the gap in r²SCAN of a compound with moments on an open d shell can be several times too narrow."]}, "run_times": {"this_property": ["Our DFT code, r²SCAN single point with density of states (16 atoms, 4×4×4 k-mesh, 9×9×9 k-mesh for the density of states, spin-polarised): 69 s on 16 vCPUs (Intel Xeon)."]}}